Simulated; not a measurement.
{"material": "P6₃/mmc MoS₂(0001) on I4₁/amd ScVO₄(101)", "family": "junctions of semiconductors and insulators", "design": {"substrate": "ScVO4", "film": "MoS2", "fit": 1}, "method": "One abrupt interface between two stoichiometric slabs in vacuum, at 0 K, with the film strained to the substrate. Indices are on the axes of each space group's standard setting. Each crystal was relaxed beforehand in r²SCAN+rVV10 in VASP. The learned potential PET-MAD ranked its faces and endings, and with D3 chose the arrangement, and but for magnetic metals and some other magnets set the film's thinning and inner displacements and each slab's far face, which DFT holds as they are. r²SCAN+rVV10 in our DFT code (PAW, 480 eV, dipole correction) relaxed up to 6 Å on each side of the interface, and the same atoms of each slab alone, for up to three pairs of endings. The values are those of the pair with the highest work of separation less the cost of its two cuts, which is the potential's less what the bare slabs gain in DFT. Band edges are those of the unstrained bulk crystals in HSE06, plus any spin–orbit shift from r²SCAN in VASP, lined up by the atoms' potentials in each slab's middle, and followed to the interface along any field there.", "check_against_measurements": {"summary": "The valence offsets were compared with published measurements on 103 pairs, whatever face was measured, and the conduction offsets on 40, many of them derived from measured gaps. They were 0.91 and 0.93 eV off (root mean square). Half of the valence offsets were within 0.38 eV, but 19 missed by over 1 eV, and the worst by 3.9 eV. Sorted afterwards, those with a face that is said to be made neutral by a partly filled plane, or with a warning of a field, did no better than predicting no change, and those with a gap of over 6 eV were about 1.2 eV off. The work and the dipole are unchecked. About a fifth of the library was added after this comparison: most of its magnets, ordered alloys and semimetals, every crystal of over 24 atoms, and those with Pr, Nd or a noble gas.", "properties": {"valence offset": {"bar": "missed, with a mean error in a change of 0.92 eV, against a bar of 0.35 and 1.76 for predicting no change", "least_change_taken_as_resolved": "0.95 eV"}, "conduction offset": {"bar": "missed, with a mean error in a change of 0.70 eV, against a bar of 0.35 and 1.42 for predicting no change", "least_change_taken_as_resolved": "0.95 eV"}}}, "warnings": ["Nothing tests how far the two crystals would react in time, or whether this interface could be grown. Other faces, endings or oxygen contents can give very different values."], "substrate": {"formula": "ScVO4", "space_group": "I4_1/amd", "lattice_lengths_A": [6.775, 6.775, 6.118], "face": "(101)", "cells_in_the_ending": 1, "outer_planes_before_relaxing": "Sc, O₃ at 0.4 Å, VO at 1.1 Å, VO at 2.3 Å", "on_the_relaxed_bare_face": "each element's outermost atom lies at a depth of 0.0 Å for O, 0.2 Å for Sc and 0.8 Å for V", "hse06_gap_eV": 4.14, "r2scan_rvv10_gap_without_spin_orbit_coupling_eV": 2.99, "spin_orbit_coupling_included": false, "bare_ionisation_energy_eV": 7.4, "bare_electron_affinity_eV": 3.26}, "film": {"formula": "MoS2", "space_group": "P6_3/mmc", "lattice_lengths_A": [3.175, 3.175, 12.402], "face": "(0001)", "cells_in_the_ending": 1, "outer_planes_before_relaxing": "S, Mo at 1.6 Å", "on_the_relaxed_bare_face": "each element's outermost atom lies at a depth of 0.0 Å for S and 1.5 Å for Mo", "note": "The lattice lengths are the unstrained crystal's, and the bare levels the strained film's.", "hse06_gap_eV": 1.45, "r2scan_rvv10_gap_without_spin_orbit_coupling_eV": 1.01, "spin_orbit_coupling_included": true, "bare_ionisation_energy_eV": 5.75, "bare_electron_affinity_eV": 4.31}, "fit": "7 cells of MoS₂(0001) on 2 of ScVO₄(101), with [1-100] along [1-1-1], in 61.8 Å² and 180 atoms; the film is strained by +4.0% and −2.7% in the plane and +0.4% along its normal", "values": {"valence_offset_eV": 1.56, "conduction_offset_eV": -1.13, "work_of_separation_J_per_m2": 0.39, "shortest_distance_across_A": 2.95, "interface_dipole_eV": -0.09, "alignment": "straddling (type I), with the lower conduction edge in MoS₂ and the higher valence edge in MoS₂"}, "standard_errors": {}, "definitions": {"valence_offset_eV": "The film's valence edge less the substrate's.", "conduction_offset_eV": "The film's conduction edge less the substrate's.", "work_of_separation_J_per_m2": "The energy to part the interface into two relaxed slabs, with the film still strained.", "shortest_distance_across_A": "The shortest distance between an atom of the substrate and one of the film.", "interface_dipole_eV": "How far joining raises the film's levels against the substrate's, from where a common vacuum level puts them."}, "search": ["the learned potential PET-MAD, with D3's dispersion, relaxed 32 placings, and has a work of separation of 0.47 J/m² for this one", "ScVO₄ ends, before relaxing and in one cell of its face, in Sc, O₃ at 0.4 Å, VO at 1.1 Å, VO at 2.3 Å", "MoS₂ ends, before relaxing and in one cell of its face, in S, Mo at 1.6 Å"], "other_endings": [], "bonding": "shortest distance across 2.95 Å (S–O, the film's atom first); contacts within 1.17 times their covalent radii and 0.7 Å of both atoms' shortest: S–Sc 3.2 per nm² at 2.95–3.03 Å", "structure": {"cell_A": [[5.684, 0.0, 0.0], [-2.392, 10.88, 0.0], [0.0, 0.0, 56.0]], "symbols": "Sc O O O O V V O O O O Sc Sc O O O O V V O O O O Sc Sc O O O O V V O O O O Sc Sc O O O O V V O O O O Sc Sc O O O O V V O O O O Sc Sc O O O O V V O O O O Sc Sc O O O O V V O O O O Sc Sc O O O O V V O O O O Sc S Mo S S Mo S S Mo S S Mo S S Mo S S Mo S S Mo S S Mo S S Mo S S Mo S S Mo S S Mo S S Mo S S Mo S S Mo S S Mo S S Mo S S Mo S S Mo S S Mo S S Mo S S Mo S S Mo S S Mo S S Mo S S Mo S S Mo S S Mo S", "substrate_atoms": 96, "positions_from_the_learned_potential_A": [[1.3, 0.97, 7.79], [-0.12, 2.42, 7.54], [3.92, 4.63, 7.54], [1.24, 5.14, 8.06], [2.87, 2.13, 8.24], [4.25, 3.16, 8.31], [1.34, 5.21, 9.7], [1.1, 0.82, 9.79], [4.39, 3.26, 10.04], [3.98, 0.38, 10.46], [1.52, 3.7, 10.45], [2.61, 1.94, 10.77], [-0.32, 3.98, 11.87], [2.27, 0.04, 12.24], [0.7, 2.16, 12.24], [3.55, 2.64, 12.47], [1.18, 5.09, 12.96], [0.9, 0.67, 13.02], [3.74, 2.78, 14.16], [-0.57, 3.79, 14.22], [1.09, 0.81, 14.71], [2.37, 3.39, 14.97], [3.93, 1.29, 14.97], [0.9, 4.89, 15.29], [2.1, 1.56, 16.43], [0.62, 3.05, 16.75], [-0.94, 5.15, 16.75], [0.26, 0.19, 17.01], [3.57, 2.65, 17.5], [-0.75, 3.67, 17.56], [0.45, 0.33, 18.7], [1.82, 1.35, 18.76], [-0.58, 3.79, 19.26], [4.76, 0.95, 19.48], [2.28, 4.28, 19.48], [3.31, 2.46, 19.86], [0.4, 4.52, 20.94], [3.06, 0.63, 21.27], [1.49, 2.75, 21.31], [4.31, 3.19, 21.64], [0.28, 0.2, 21.94], [1.67, 1.23, 22.05], [4.42, 3.29, 23.37], [0.08, 4.35, 23.51], [1.79, 1.28, 23.71], [3.04, 3.95, 24.09], [4.78, 1.82, 24.11], [0.06, 0.02, 23.98], [2.95, 6.41, 7.79], [1.53, 7.86, 7.54], [-0.12, 10.07, 7.54], [2.88, 10.58, 8.06], [-1.17, 7.57, 8.24], [0.21, 8.6, 8.31], [2.98, 10.65, 9.7], [2.74, 6.26, 9.79], [0.35, 8.7, 10.04], [-0.06, 5.82, 10.46], [3.16, 9.14, 10.45], [-1.43, 7.38, 10.77], [1.33, 9.42, 11.87], [3.92, 5.48, 12.24], [2.35, 7.6, 12.24], [-0.49, 8.08, 12.47], [2.82, 10.53, 12.96], [2.55, 6.11, 13.02], [-0.3, 8.22, 14.16], [1.07, 9.23, 14.22], [2.74, 6.25, 14.71], [-1.66, 8.83, 14.97], [-0.1, 6.73, 14.97], [2.55, 10.33, 15.29], [3.74, 7.0, 16.43], [2.27, 8.49, 16.75], [0.71, 10.59, 16.75], [1.9, 5.63, 17.01], [-0.47, 8.09, 17.5], [0.9, 9.11, 17.56], [2.1, 5.77, 18.7], [3.46, 6.79, 18.76], [1.07, 9.23, 19.26], [0.72, 6.39, 19.48], [-1.76, 9.72, 19.48], [-0.73, 7.9, 19.86], [2.06, 9.96, 20.95], [-0.99, 6.06, 21.28], [3.13, 8.18, 21.3], [0.26, 8.62, 21.64], [1.89, 5.63, 21.94], [3.3, 6.66, 22.05], [0.41, 8.73, 23.36], [1.78, 9.78, 23.44], [3.4, 6.71, 23.71], [-0.94, 9.41, 24.11], [0.71, 7.26, 24.11], [1.67, 5.46, 23.98], [3.24, 9.08, 48.46], [-1.55, 7.51, 46.91], [3.24, 9.08, 45.36], [-1.53, 7.5, 42.31], [3.26, 9.07, 40.76], [-1.53, 7.5, 39.2], [3.26, 9.06, 36.08], [-1.53, 7.49, 34.53], [3.26, 9.06, 32.98], [-1.53, 7.5, 29.95], [3.23, 9.05, 28.39], [-1.54, 7.49, 26.84], [0.08, 1.3, 48.46], [-1.42, 10.62, 46.91], [0.08, 1.31, 45.36], [-1.4, 10.61, 42.31], [0.09, 1.3, 40.76], [-1.4, 10.61, 39.2], [0.09, 1.29, 36.08], [-1.4, 10.6, 34.53], [0.09, 1.29, 32.98], [-1.43, 10.6, 29.94], [0.06, 1.3, 28.42], [-1.44, 10.62, 26.86], [0.47, 10.63, 48.46], [1.36, 9.06, 46.91], [0.46, 10.63, 45.36], [1.38, 9.06, 42.31], [0.48, 10.62, 40.76], [1.38, 9.06, 39.2], [0.48, 10.62, 36.08], [1.38, 9.05, 34.53], [0.48, 10.62, 32.98], [1.36, 9.04, 29.94], [0.47, 10.62, 28.4], [1.35, 9.05, 26.84], [0.21, 4.41, 48.46], [1.1, 2.84, 46.91], [0.21, 4.41, 45.36], [1.12, 2.84, 42.31], [0.22, 4.41, 40.76], [1.12, 2.84, 39.2], [0.22, 4.4, 36.08], [1.12, 2.83, 34.53], [0.22, 4.4, 32.98], [1.1, 2.83, 29.98], [0.22, 4.38, 28.42], [1.1, 2.83, 26.86], [2.99, 2.86, 48.46], [3.88, 1.29, 46.91], [2.98, 2.86, 45.36], [3.9, 1.28, 42.31], [3.0, 2.85, 40.76], [3.9, 1.29, 39.2], [3.0, 2.84, 36.08], [3.9, 1.28, 34.53], [3.0, 2.85, 32.98], [3.87, 1.27, 29.97], [2.98, 2.85, 28.42], [3.86, 1.28, 26.87], [0.34, 7.52, 48.46], [1.23, 5.95, 46.91], [0.34, 7.52, 45.36], [1.25, 5.95, 42.31], [0.35, 7.52, 40.76], [1.25, 5.95, 39.2], [0.35, 7.51, 36.08], [1.25, 5.94, 34.53], [0.35, 7.51, 32.98], [1.24, 5.95, 29.95], [0.34, 7.51, 28.38], [1.25, 5.91, 26.87], [3.11, 5.97, 48.46], [4.01, 4.4, 46.91], [3.11, 5.97, 45.36], [4.02, 4.39, 42.31], [3.13, 5.96, 40.76], [4.02, 4.39, 39.2], [3.13, 5.95, 36.08], [4.03, 4.39, 34.53], [3.13, 5.95, 32.98], [4.02, 4.39, 29.97], [3.14, 5.95, 28.41], [4.04, 4.38, 26.88]], "relaxed_positions_A": [[1.3, 0.97, 7.79], [-0.12, 2.42, 7.54], [3.92, 4.63, 7.54], [1.24, 5.14, 8.06], [2.87, 2.13, 8.24], [4.25, 3.16, 8.31], [1.34, 5.21, 9.7], [1.1, 0.82, 9.79], [4.39, 3.26, 10.04], [3.98, 0.38, 10.46], [1.52, 3.7, 10.45], [2.61, 1.94, 10.77], [-0.32, 3.98, 11.87], [2.27, 0.04, 12.24], [0.7, 2.16, 12.24], [3.55, 2.64, 12.47], [1.18, 5.09, 12.96], [0.9, 0.67, 13.02], [3.74, 2.78, 14.16], [-0.57, 3.79, 14.22], [1.09, 0.81, 14.71], [2.37, 3.39, 14.97], [3.93, 1.29, 14.97], [0.9, 4.89, 15.29], [2.1, 1.56, 16.43], [0.62, 3.05, 16.75], [-0.94, 5.15, 16.75], [0.26, 0.19, 17.01], [3.57, 2.65, 17.5], [-0.75, 3.67, 17.56], [0.45, 0.33, 18.7], [1.82, 1.35, 18.76], [-0.58, 3.79, 19.26], [4.76, 0.95, 19.48], [2.28, 4.28, 19.48], [3.31, 2.46, 19.86], [0.4, 4.52, 20.92], [3.06, 0.63, 21.27], [1.49, 2.75, 21.31], [4.31, 3.18, 21.64], [0.27, 0.19, 21.93], [1.67, 1.23, 22.05], [4.42, 3.29, 23.37], [0.07, 4.35, 23.52], [1.79, 1.27, 23.7], [3.03, 3.94, 24.09], [4.78, 1.81, 24.12], [0.07, 0.02, 23.97], [2.95, 6.41, 7.79], [1.53, 7.86, 7.54], [-0.12, 10.07, 7.54], [2.88, 10.58, 8.06], [-1.17, 7.57, 8.24], [0.21, 8.6, 8.31], [2.98, 10.65, 9.7], [2.74, 6.26, 9.79], [0.35, 8.7, 10.04], [-0.06, 5.82, 10.46], [3.16, 9.14, 10.45], [-1.43, 7.38, 10.77], [1.33, 9.42, 11.87], [3.92, 5.48, 12.24], [2.35, 7.6, 12.24], [-0.49, 8.08, 12.47], [2.82, 10.53, 12.96], [2.55, 6.11, 13.02], [-0.3, 8.22, 14.16], [1.07, 9.23, 14.22], [2.74, 6.25, 14.71], [-1.66, 8.83, 14.97], [-0.1, 6.73, 14.97], [2.55, 10.33, 15.29], [3.74, 7.0, 16.43], [2.27, 8.49, 16.75], [0.71, 10.59, 16.75], [1.9, 5.63, 17.01], [-0.47, 8.09, 17.5], [0.9, 9.11, 17.56], [2.1, 5.77, 18.7], [3.46, 6.79, 18.76], [1.07, 9.23, 19.26], [0.72, 6.39, 19.48], [-1.76, 9.72, 19.48], [-0.73, 7.9, 19.86], [2.05, 9.95, 20.94], [-0.99, 6.05, 21.28], [3.13, 8.18, 21.3], [0.26, 8.62, 21.64], [1.89, 5.63, 21.93], [3.3, 6.66, 22.05], [0.4, 8.73, 23.36], [1.78, 9.78, 23.45], [3.4, 6.7, 23.7], [-0.95, 9.4, 24.11], [0.7, 7.25, 24.11], [1.67, 5.46, 23.97], [3.18, 9.1, 48.54], [-1.61, 7.53, 46.99], [3.18, 9.1, 45.44], [-1.59, 7.53, 42.39], [3.2, 9.09, 40.84], [-1.59, 7.53, 39.28], [3.2, 9.09, 36.16], [-1.59, 7.52, 34.61], [3.2, 9.09, 33.06], [-1.53, 7.5, 29.94], [3.23, 9.05, 28.39], [-1.54, 7.49, 26.83], [0.02, 1.33, 48.54], [-1.48, 10.64, 46.99], [0.02, 1.33, 45.44], [-1.46, 10.63, 42.39], [0.03, 1.32, 40.84], [-1.46, 10.64, 39.28], [0.03, 1.32, 36.16], [-1.46, 10.63, 34.61], [0.03, 1.32, 33.06], [-1.43, 10.59, 29.94], [0.06, 1.3, 28.42], [-1.45, 10.62, 26.85], [0.4, 10.65, 48.54], [1.3, 9.09, 46.99], [0.4, 10.66, 45.44], [1.31, 9.08, 42.39], [0.42, 10.65, 40.84], [1.31, 9.08, 39.28], [0.42, 10.64, 36.16], [1.31, 9.07, 34.61], [0.42, 10.64, 33.06], [1.36, 9.04, 29.93], [0.46, 10.62, 28.4], [1.35, 9.05, 26.84], [0.15, 4.44, 48.54], [1.04, 2.87, 46.99], [0.15, 4.44, 45.44], [1.06, 2.86, 42.39], [0.16, 4.43, 40.84], [1.06, 2.86, 39.28], [0.16, 4.42, 36.16], [1.06, 2.86, 34.61], [0.16, 4.42, 33.06], [1.1, 2.82, 29.97], [0.21, 4.39, 28.42], [1.1, 2.83, 26.86], [2.92, 2.88, 48.54], [3.82, 1.31, 46.99], [2.92, 2.88, 45.44], [3.83, 1.31, 42.39], [2.94, 2.88, 40.84], [3.83, 1.31, 39.28], [2.94, 2.87, 36.16], [3.83, 1.3, 34.61], [2.94, 2.87, 33.06], [3.87, 1.27, 29.96], [2.98, 2.84, 28.42], [3.86, 1.28, 26.87], [0.28, 7.55, 48.54], [1.17, 5.98, 46.99], [0.27, 7.55, 45.44], [1.19, 5.97, 42.39], [0.29, 7.54, 40.84], [1.18, 5.97, 39.28], [0.29, 7.53, 36.16], [1.19, 5.97, 34.61], [0.29, 7.53, 33.06], [1.24, 5.95, 29.94], [0.34, 7.51, 28.38], [1.25, 5.91, 26.86], [3.05, 5.99, 48.54], [3.95, 4.42, 46.99], [3.05, 5.99, 45.44], [3.96, 4.42, 42.39], [3.07, 5.99, 40.84], [3.96, 4.42, 39.28], [3.07, 5.98, 36.16], [3.96, 4.41, 34.61], [3.07, 5.98, 33.06], [4.02, 4.38, 29.97], [3.14, 5.95, 28.41], [4.03, 4.37, 26.88]], "largest_force_eV_per_A": 0.068}, "run_times": ["structure search with the learned potential PET-MAD and D3 (180 atoms): 298 s on 16 vCPUs (Intel Xeon).", "r²SCAN+rVV10 potentials and edges of a bulk crystal in our DFT code, 2 runs (6 to 12 atoms): 5 to 7 s each on 16 vCPUs (AMD EPYC, Intel Xeon).", "HSE06 band edges of a bulk crystal in our DFT code, 2 runs (6 to 12 atoms): 6 to 10 s each on 16 vCPUs (AMD EPYC).", "r²SCAN+rVV10 relaxation of a slab in our DFT code, 3 runs (84 to 180 atoms): 49 to 1,058 s each on 16 vCPUs (AMD EPYC, Intel Xeon).", "r²SCAN+rVV10 single point of a slab in our DFT code, 3 runs (84 to 180 atoms): 72 to 449 s each on 16 vCPUs (Intel Xeon)."]}